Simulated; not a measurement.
{"material": "I4/mmm KAgO(110) on P-3m1 PtS₂(0001)", "family": "junctions of semiconductors and insulators", "design": {"substrate": "PtS2", "film": "KAgO", "fit": 1}, "method": "One abrupt interface between two stoichiometric slabs in vacuum, at 0 K, with the film strained to the substrate. Indices are on the axes of each space group's standard setting. Each crystal was relaxed beforehand in r²SCAN+rVV10 in VASP. The learned potential PET-MAD ranked its faces and endings, and with D3 chose the arrangement, and but for magnetic metals and some other magnets set the film's thinning and inner displacements and each slab's far face, which DFT holds as they are. r²SCAN+rVV10 in our DFT code (PAW, 480 eV, dipole correction) relaxed up to 6 Å on each side of the interface, and the same atoms of each slab alone, for up to three pairs of endings. The values are those of the pair with the highest work of separation less the cost of its two cuts, which is the potential's less what the bare slabs gain in DFT. Band edges are those of the unstrained bulk crystals in HSE06, plus any spin–orbit shift from r²SCAN in VASP, lined up by the atoms' potentials in each slab's middle, and followed to the interface along any field there.", "check_against_measurements": {"summary": "The valence offsets were compared with published measurements on 103 pairs, whatever face was measured, and the conduction offsets on 40, many of them derived from measured gaps. They were 0.91 and 0.93 eV off (root mean square). Half of the valence offsets were within 0.38 eV, but 19 missed by over 1 eV, and the worst by 3.9 eV. Sorted afterwards, those with a face that is said to be made neutral by a partly filled plane, or with a warning of a field, did no better than predicting no change, and those with a gap of over 6 eV were about 1.2 eV off. The work and the dipole are unchecked. About a fifth of the library was added after this comparison: most of its magnets, ordered alloys and semimetals, every crystal of over 24 atoms, and those with Pr, Nd or a noble gas.", "properties": {"valence offset": {"bar": "missed, with a mean error in a change of 0.92 eV, against a bar of 0.35 and 1.76 for predicting no change", "least_change_taken_as_resolved": "0.95 eV"}, "conduction offset": {"bar": "missed, with a mean error in a change of 0.70 eV, against a bar of 0.35 and 1.42 for predicting no change", "least_change_taken_as_resolved": "0.95 eV"}}}, "known_limit": "Our DFT code often warns that a k-mesh, which is shifted off Γ, lacks the crystal's symmetry. For 107 bulk crystals with that warning, the HSE06 gaps were within 0.1 eV of VASP's. Its effect on the slabs is untested.", "warnings": ["Nothing tests how far the two crystals would react in time, or whether this interface could be grown. Other faces, endings or oxygen contents can give very different values."], "substrate": {"formula": "PtS2", "space_group": "P-3m1", "lattice_lengths_A": [3.556, 3.556, 5.094], "face": "(0001)", "cells_in_the_ending": 1, "outer_planes_before_relaxing": "S, Pt at 1.2 Å, S at 2.5 Å", "on_the_relaxed_bare_face": "each element's outermost atom lies at a depth of 0.0 Å for S and 1.2 Å for Pt", "hse06_gap_eV": 1.2, "r2scan_rvv10_gap_without_spin_orbit_coupling_eV": 0.73, "spin_orbit_coupling_included": true, "bare_ionisation_energy_eV": 5.98, "bare_electron_affinity_eV": 4.78}, "film": {"formula": "KAgO", "space_group": "I4/mmm", "lattice_lengths_A": [9.773, 9.773, 5.406], "face": "(110)", "cells_in_the_ending": 1, "outer_planes_before_relaxing": "K₂AgO₂, Ag₂ at 2.2 Å", "on_the_relaxed_bare_face": "each element's outermost atom lies at a depth of 0.0 Å for K, 0.3 Å for O and 0.3 Å for Ag", "note": "The lattice lengths are the unstrained crystal's, and the bare levels the strained film's.", "hse06_gap_eV": 2.96, "r2scan_rvv10_gap_without_spin_orbit_coupling_eV": 1.88, "spin_orbit_coupling_included": true, "bare_ionisation_energy_eV": 4.15, "bare_electron_affinity_eV": 1.19}, "fit": "3 cells of KAgO(110) on 10 of PtS₂(0001), with [1-1-1] along [11-20], in 109.5 Å² and 258 atoms; the film is strained by +2.1% and −4.3% in the plane and +0.9% along its normal", "values": {"valence_offset_eV": 0.16, "conduction_offset_eV": 1.92, "work_of_separation_J_per_m2": 0.37, "shortest_distance_across_A": 3.14, "interface_dipole_eV": -1.68, "alignment": "staggered (type II), with the lower conduction edge in PtS₂ and the higher valence edge in KAgO"}, "standard_errors": {}, "definitions": {"valence_offset_eV": "The film's valence edge less the substrate's.", "conduction_offset_eV": "The film's conduction edge less the substrate's.", "work_of_separation_J_per_m2": "The energy to part the interface into two relaxed slabs, with the film still strained.", "shortest_distance_across_A": "The shortest distance between an atom of the substrate and one of the film.", "interface_dipole_eV": "How far joining raises the film's levels against the substrate's, from where a common vacuum level puts them."}, "search": ["the learned potential PET-MAD, with D3's dispersion, relaxed 32 placings, and has a work of separation of 0.57 J/m² for this one", "PtS₂ ends, before relaxing and in one cell of its face, in S, Pt at 1.2 Å, S at 2.5 Å", "KAgO ends, before relaxing and in one cell of its face, in K₂AgO₂, Ag₂ at 2.2 Å"], "other_endings": [], "bonding": "shortest distance across 3.14 Å (K–S, the film's atom first); contacts within 1.17 times their covalent radii and 0.7 Å of both atoms' shortest: K–S 11.0 per nm² at 3.14–3.58 Å", "structure": {"cell_A": [[-7.112, 0.0, 0.0], [-1.778, -15.398, 0.0], [0.0, 0.0, 57.6]], "symbols": "S Pt S S Pt S S Pt S S Pt S S Pt S S Pt S S Pt S S Pt S S Pt S S Pt S S Pt S S Pt S S Pt S S Pt S S Pt S S Pt S S Pt S S Pt S S Pt S S Pt S S Pt S S Pt S S Pt S S Pt S S Pt S S Pt S S Pt S S Pt S S Pt S S Pt S S Pt S S Pt S S Pt S S Pt S S Pt S S Pt S S Pt S S Pt S S Pt S S Pt S S Pt S S Pt S S Pt S S Pt S S Pt S S Pt S S Pt S S Pt S S Pt S S Pt S K K Ag O O Ag Ag O O Ag K K K K Ag O O Ag Ag O O Ag K K K K Ag O O Ag Ag O O Ag K K K K Ag O O Ag Ag O O Ag K K K K Ag O O Ag Ag O O Ag K K K K Ag O O Ag Ag O O Ag K K K K Ag O O Ag Ag O O Ag K K K K Ag O O Ag Ag O O Ag K K K K Ag O O Ag Ag O O Ag K K", "substrate_atoms": 150, "positions_from_the_learned_potential_A": [[-5.34, -11.3, 6.58], [-7.12, -12.33, 7.81], [-7.12, -10.27, 9.03], [-5.33, -11.29, 11.66], [-7.11, -12.32, 12.88], [-7.11, -10.27, 14.11], [-5.33, -11.29, 16.75], [-7.11, -12.32, 17.98], [-7.11, -10.27, 19.2], [-5.33, -11.29, 21.85], [-7.11, -12.32, 23.07], [-7.11, -10.27, 24.3], [-5.32, -11.29, 27.0], [-7.11, -12.33, 28.2], [-7.1, -10.28, 29.44], [-1.78, -11.3, 6.58], [-3.56, -12.33, 7.81], [-3.56, -10.27, 9.03], [-1.78, -11.29, 11.66], [-3.56, -12.32, 12.88], [-3.56, -10.27, 14.11], [-1.78, -11.29, 16.75], [-3.56, -12.32, 17.98], [-3.56, -10.27, 19.2], [-1.78, -11.29, 21.85], [-3.56, -12.32, 23.07], [-3.56, -10.27, 24.3], [-1.78, -11.3, 27.0], [-3.55, -12.33, 28.22], [-3.54, -10.27, 29.47], [-3.56, -8.22, 6.58], [-5.34, -9.25, 7.81], [-5.34, -7.19, 9.03], [-3.56, -8.21, 11.66], [-5.33, -9.24, 12.88], [-5.33, -7.19, 14.11], [-3.56, -8.21, 16.75], [-5.33, -9.24, 17.98], [-5.33, -7.19, 19.2], [-3.56, -8.21, 21.85], [-5.33, -9.24, 23.07], [-5.33, -7.19, 24.3], [-3.55, -8.22, 27.01], [-5.32, -9.24, 28.23], [-5.33, -7.18, 29.45], [-5.34, -5.14, 6.58], [-7.12, -6.17, 7.81], [-7.12, -4.11, 9.03], [-5.33, -5.13, 11.66], [-7.11, -6.16, 12.88], [-7.11, -4.11, 14.11], [-5.33, -5.13, 16.75], [-7.11, -6.16, 17.98], [-7.11, -4.11, 19.2], [-5.33, -5.13, 21.85], [-7.11, -6.16, 23.07], [-7.11, -4.11, 24.3], [-5.32, -5.14, 26.98], [-7.1, -6.17, 28.19], [-7.11, -4.11, 29.42], [-7.12, -8.22, 6.58], [-1.78, -9.25, 7.81], [-1.78, -7.19, 9.03], [-7.11, -8.21, 11.66], [-1.78, -9.24, 12.88], [-1.78, -7.19, 14.11], [-7.11, -8.21, 16.75], [-1.78, -9.24, 17.98], [-1.78, -7.19, 19.2], [-7.11, -8.21, 21.85], [-1.78, -9.24, 23.07], [-1.78, -7.19, 24.3], [-7.1, -8.23, 27.0], [-1.77, -9.25, 28.22], [-1.76, -7.18, 29.44], [-1.78, -5.14, 6.58], [-3.56, -6.17, 7.81], [-3.56, -4.11, 9.03], [-1.78, -5.13, 11.66], [-3.56, -6.16, 12.88], [-3.56, -4.11, 14.11], [-1.78, -5.13, 16.75], [-3.56, -6.16, 17.98], [-3.56, -4.11, 19.2], [-1.78, -5.13, 21.85], [-3.56, -6.16, 23.07], [-3.56, -4.11, 24.3], [-1.78, -5.14, 26.97], [-3.55, -6.16, 28.21], [-3.56, -4.1, 29.39], [-3.56, -2.06, 6.58], [-5.34, -3.09, 7.81], [-5.34, -1.03, 9.03], [-3.56, -2.05, 11.66], [-5.33, -3.08, 12.88], [-5.33, -1.03, 14.11], [-3.56, -2.05, 16.75], [-5.33, -3.08, 17.98], [-5.33, -1.03, 19.2], [-3.56, -2.05, 21.85], [-5.33, -3.08, 23.07], [-5.33, -1.03, 24.3], [-3.56, -2.05, 26.97], [-5.34, -3.09, 28.18], [-5.35, -1.03, 29.42], [-7.12, -2.06, 6.58], [-1.78, -3.09, 7.81], [-1.78, -1.03, 9.03], [-7.11, -2.05, 11.66], [-1.78, -3.08, 12.88], [-1.78, -1.03, 14.11], [-7.11, -2.05, 16.75], [-1.78, -3.08, 17.98], [-1.78, -1.03, 19.2], [-7.11, -2.05, 21.85], [-1.78, -3.08, 23.07], [-1.78, -1.03, 24.3], [-7.11, -2.06, 26.96], [-1.78, -3.09, 28.18], [-1.78, -1.03, 29.39], [-3.56, -14.38, 6.58], [-3.56, -0.01, 7.81], [-5.34, -13.35, 9.03], [-3.56, -14.37, 11.66], [-3.56, -0.0, 12.88], [-5.33, -13.35, 14.11], [-3.56, -14.37, 16.75], [-3.56, -0.0, 17.98], [-5.33, -13.35, 19.2], [-3.56, -14.37, 21.85], [-3.56, -0.0, 23.07], [-5.33, -13.35, 24.3], [-3.56, -14.36, 26.98], [-3.56, -0.0, 28.19], [-5.34, -13.35, 29.43], [-7.12, -14.38, 6.58], [-0.0, -0.01, 7.81], [-1.78, -13.35, 9.03], [-7.11, -14.37, 11.66], [0.0, 0.0, 12.88], [-1.78, -13.35, 14.11], [-7.11, -14.37, 16.75], [0.0, 0.0, 17.98], [-1.78, -13.35, 19.2], [-7.11, -14.37, 21.85], [0.0, 0.0, 23.07], [-1.78, -13.35, 24.3], [-7.12, -14.37, 26.98], [-0.0, -0.0, 28.18], [-1.77, -13.36, 29.45], [-5.42, -11.23, 51.02], [-1.42, -9.52, 51.02], [-4.31, -7.81, 50.73], [-6.17, -8.64, 50.72], [-7.78, -12.11, 50.71], [-7.73, -12.12, 48.67], [-6.22, -8.63, 48.67], [-7.77, -12.15, 46.62], [-6.17, -8.62, 46.62], [-4.3, -7.82, 46.61], [-1.45, -9.56, 46.42], [-5.37, -11.21, 46.42], [-6.26, -8.65, 43.94], [-7.67, -12.13, 43.94], [-5.19, -5.25, 43.75], [-5.28, -11.18, 43.75], [-1.54, -9.59, 43.74], [-1.51, -9.59, 41.69], [-5.31, -11.19, 41.7], [-1.54, -9.59, 39.64], [-5.28, -11.19, 39.64], [-5.19, -5.26, 39.63], [-7.67, -12.13, 39.45], [-6.26, -8.65, 39.45], [-5.37, -11.2, 36.94], [-1.46, -9.57, 36.94], [-2.52, -12.95, 36.81], [-6.18, -8.62, 36.8], [-7.76, -12.15, 36.8], [-7.72, -12.12, 34.74], [-6.24, -8.63, 34.73], [-7.79, -12.09, 32.72], [-6.21, -8.61, 32.71], [-2.54, -12.9, 32.66], [-1.45, -9.49, 32.19], [-5.47, -11.22, 32.11], [-1.87, -0.97, 51.02], [-6.75, -14.65, 51.02], [-2.53, -12.94, 50.73], [-4.39, -13.77, 50.72], [-4.23, -1.85, 50.71], [-4.17, -1.86, 48.67], [-4.44, -13.77, 48.67], [-4.21, -1.89, 46.62], [-4.39, -13.75, 46.62], [-2.52, -12.95, 46.61], [-6.78, -14.69, 46.42], [-1.82, -0.95, 46.42], [-4.49, -13.78, 43.94], [-4.12, -1.86, 43.94], [-3.41, -10.38, 43.75], [-1.72, -0.91, 43.75], [-6.88, -14.72, 43.74], [-6.84, -14.72, 41.69], [-1.76, -0.92, 41.7], [-6.88, -14.72, 39.64], [-1.72, -0.92, 39.64], [-3.41, -10.39, 39.63], [-4.12, -1.86, 39.45], [-4.48, -13.78, 39.45], [-1.82, -0.94, 36.95], [-6.79, -14.68, 36.95], [-6.08, -2.68, 36.85], [-4.39, -13.75, 36.82], [-4.22, -1.88, 36.83], [-4.21, -1.84, 34.77], [-4.45, -13.73, 34.76], [-4.24, -1.82, 32.75], [-4.39, -13.72, 32.74], [-6.09, -2.66, 32.66], [-6.72, -14.6, 32.13], [-1.86, -0.95, 32.45], [-7.2, -6.1, 51.02], [-3.2, -4.38, 51.02], [-6.09, -2.67, 50.73], [-0.84, -3.5, 50.72], [-2.45, -6.98, 50.71], [-2.39, -6.99, 48.67], [-0.88, -3.5, 48.67], [-2.43, -7.02, 46.62], [-0.83, -3.49, 46.62], [-6.08, -2.69, 46.61], [-3.23, -4.43, 46.42], [-7.15, -6.08, 46.42], [-0.93, -3.51, 43.94], [-2.34, -7.0, 43.94], [-6.97, -0.12, 43.75], [-7.06, -6.05, 43.75], [-3.32, -4.46, 43.74], [-3.29, -4.45, 41.69], [-7.09, -6.06, 41.7], [-3.32, -4.45, 39.64], [-7.05, -6.05, 39.64], [-6.97, -0.12, 39.63], [-2.34, -7.0, 39.45], [-0.93, -3.51, 39.45], [-7.16, -6.09, 36.94], [-3.23, -4.43, 36.96], [-4.32, -7.82, 36.81], [-0.83, -3.49, 36.84], [-2.45, -7.02, 36.83], [-2.42, -7.01, 34.77], [-0.84, -3.51, 34.78], [-2.49, -6.98, 32.75], [-0.81, -3.52, 32.76], [-4.35, -7.79, 32.65], [-3.19, -4.37, 32.44], [-7.27, -6.12, 32.12]], "relaxed_positions_A": [[-5.34, -11.3, 6.58], [-7.12, -12.33, 7.81], [-7.12, -10.27, 9.03], [-5.33, -11.29, 11.66], [-7.11, -12.32, 12.88], [-7.11, -10.27, 14.11], [-5.33, -11.29, 16.75], [-7.11, -12.32, 17.98], [-7.11, -10.27, 19.2], [-5.33, -11.29, 21.85], [-7.11, -12.32, 23.07], [-7.11, -10.27, 24.3], [-5.32, -11.3, 27.02], [-7.11, -12.34, 28.23], [-7.1, -10.29, 29.47], [-1.78, -11.3, 6.58], [-3.56, -12.33, 7.81], [-3.56, -10.27, 9.03], [-1.78, -11.29, 11.66], [-3.56, -12.32, 12.88], [-3.56, -10.27, 14.11], [-1.78, -11.29, 16.75], [-3.56, -12.32, 17.98], [-3.56, -10.27, 19.2], [-1.78, -11.29, 21.85], [-3.56, -12.32, 23.07], [-3.56, -10.27, 24.3], [-1.78, -11.31, 27.03], [-3.55, -12.33, 28.25], [-3.55, -10.28, 29.51], [-3.56, -8.22, 6.58], [-5.34, -9.25, 7.81], [-5.34, -7.19, 9.03], [-3.56, -8.21, 11.66], [-5.33, -9.24, 12.88], [-5.33, -7.19, 14.11], [-3.56, -8.21, 16.75], [-5.33, -9.24, 17.98], [-5.33, -7.19, 19.2], [-3.56, -8.21, 21.85], [-5.33, -9.24, 23.07], [-5.33, -7.19, 24.3], [-3.55, -8.24, 27.03], [-5.32, -9.25, 28.26], [-5.33, -7.18, 29.48], [-5.34, -5.14, 6.58], [-7.12, -6.17, 7.81], [-7.12, -4.11, 9.03], [-5.33, -5.13, 11.66], [-7.11, -6.16, 12.88], [-7.11, -4.11, 14.11], [-5.33, -5.13, 16.75], [-7.11, -6.16, 17.98], [-7.11, -4.11, 19.2], [-5.33, -5.13, 21.85], [-7.11, -6.16, 23.07], [-7.11, -4.11, 24.3], [-5.32, -5.15, 26.99], [-7.11, -6.18, 28.2], [-7.11, -4.12, 29.44], [-7.12, -8.22, 6.58], [-1.78, -9.25, 7.81], [-1.78, -7.19, 9.03], [-7.11, -8.21, 11.66], [-1.78, -9.24, 12.88], [-1.78, -7.19, 14.11], [-7.11, -8.21, 16.75], [-1.78, -9.24, 17.98], [-1.78, -7.19, 19.2], [-7.11, -8.21, 21.85], [-1.78, -9.24, 23.07], [-1.78, -7.19, 24.3], [-7.1, -8.25, 27.02], [-1.77, -9.25, 28.25], [-1.76, -7.18, 29.47], [-1.78, -5.14, 6.58], [-3.56, -6.17, 7.81], [-3.56, -4.11, 9.03], [-1.78, -5.13, 11.66], [-3.56, -6.16, 12.88], [-3.56, -4.11, 14.11], [-1.78, -5.13, 16.75], [-3.56, -6.16, 17.98], [-3.56, -4.11, 19.2], [-1.78, -5.13, 21.85], [-3.56, -6.16, 23.07], [-3.56, -4.11, 24.3], [-1.78, -5.15, 26.98], [-3.55, -6.17, 28.22], [-3.56, -4.11, 29.43], [-3.56, -2.06, 6.58], [-5.34, -3.09, 7.81], [-5.34, -1.03, 9.03], [-3.56, -2.05, 11.66], [-5.33, -3.08, 12.88], [-5.33, -1.03, 14.11], [-3.56, -2.05, 16.75], [-5.33, -3.08, 17.98], [-5.33, -1.03, 19.2], [-3.56, -2.05, 21.85], [-5.33, -3.08, 23.07], [-5.33, -1.03, 24.3], [-3.56, -2.06, 26.98], [-5.34, -3.1, 28.2], [-5.34, -1.04, 29.45], [-7.12, -2.06, 6.58], [-1.78, -3.09, 7.81], [-1.78, -1.03, 9.03], [-7.11, -2.05, 11.66], [-1.78, -3.08, 12.88], [-1.78, -1.03, 14.11], [-7.11, -2.05, 16.75], [-1.78, -3.08, 17.98], [-1.78, -1.03, 19.2], [-7.11, -2.05, 21.85], [-1.78, -3.08, 23.07], [-1.78, -1.03, 24.3], [-7.11, -2.08, 26.97], [-1.78, -3.1, 28.2], [-1.78, -1.04, 29.42], [-3.56, -14.38, 6.58], [-3.56, -0.01, 7.81], [-5.34, -13.35, 9.03], [-3.56, -14.37, 11.66], [-3.56, 0.0, 12.88], [-5.33, -13.35, 14.11], [-3.56, -14.37, 16.75], [-3.56, 0.0, 17.98], [-5.33, -13.35, 19.2], [-3.56, -14.37, 21.85], [-3.56, 0.0, 23.07], [-5.33, -13.35, 24.3], [-3.56, -14.37, 27.0], [-3.56, -0.01, 28.21], [-5.34, -13.37, 29.47], [-7.12, -14.38, 6.58], [-0.0, -0.01, 7.81], [-1.78, -13.35, 9.03], [-7.11, -14.37, 11.66], [0.0, 0.0, 12.88], [-1.78, -13.35, 14.11], [-7.11, -14.37, 16.75], [0.0, 0.0, 17.98], [-1.78, -13.35, 19.2], [-7.11, -14.37, 21.85], [0.0, 0.0, 23.07], [-1.78, -13.35, 24.3], [-7.12, -14.38, 27.0], [-0.0, -0.02, 28.2], [-1.77, -13.38, 29.48], [-5.43, -11.23, 51.0], [-1.43, -9.51, 51.0], [-4.32, -7.8, 50.71], [-6.18, -8.63, 50.7], [-7.79, -12.1, 50.69], [-7.74, -12.12, 48.65], [-6.23, -8.63, 48.65], [-7.78, -12.14, 46.6], [-6.18, -8.61, 46.6], [-4.31, -7.81, 46.59], [-1.46, -9.55, 46.4], [-5.38, -11.2, 46.4], [-6.27, -8.64, 43.92], [-7.68, -12.12, 43.92], [-5.2, -5.24, 43.74], [-5.29, -11.17, 43.73], [-1.55, -9.58, 43.72], [-1.52, -9.58, 41.67], [-5.33, -11.18, 41.68], [-1.55, -9.58, 39.62], [-5.29, -11.18, 39.62], [-5.2, -5.25, 39.62], [-7.68, -12.12, 39.43], [-6.27, -8.64, 39.43], [-5.37, -11.19, 36.94], [-1.48, -9.57, 36.94], [-2.53, -12.94, 36.77], [-6.19, -8.62, 36.75], [-7.77, -12.14, 36.75], [-7.75, -12.12, 34.69], [-6.23, -8.61, 34.69], [-7.79, -12.1, 32.65], [-6.2, -8.61, 32.65], [-2.53, -12.92, 32.61], [-1.45, -9.51, 32.3], [-5.44, -11.21, 32.27], [-1.88, -0.96, 51.0], [-6.76, -14.64, 51.0], [-2.54, -12.93, 50.71], [-4.4, -13.76, 50.7], [-4.24, -1.84, 50.69], [-4.18, -1.85, 48.65], [-4.45, -13.76, 48.65], [-4.22, -1.88, 46.6], [-4.4, -13.74, 46.6], [-2.53, -12.95, 46.59], [-6.79, -14.69, 46.4], [-1.83, -0.94, 46.4], [-4.5, -13.77, 43.92], [-4.13, -1.85, 43.92], [-3.42, -10.38, 43.74], [-1.73, -0.91, 43.73], [-6.89, -14.71, 43.72], [-6.85, -14.71, 41.67], [-1.77, -0.91, 41.68], [-6.89, -14.71, 39.62], [-1.73, -0.91, 39.62], [-3.42, -10.38, 39.62], [-4.13, -1.85, 39.43], [-4.49, -13.77, 39.43], [-1.82, -0.93, 36.95], [-6.8, -14.68, 36.95], [-6.09, -2.68, 36.8], [-4.4, -13.74, 36.77], [-4.22, -1.87, 36.79], [-4.23, -1.84, 34.73], [-4.43, -13.72, 34.72], [-4.25, -1.82, 32.7], [-4.39, -13.73, 32.68], [-6.09, -2.67, 32.63], [-6.73, -14.63, 32.27], [-1.85, -0.95, 32.56], [-7.21, -6.09, 51.0], [-3.21, -4.38, 51.0], [-6.1, -2.66, 50.71], [-0.85, -3.49, 50.7], [-2.46, -6.97, 50.69], [-2.4, -6.98, 48.65], [-0.89, -3.49, 48.65], [-2.44, -7.01, 46.6], [-0.84, -3.48, 46.6], [-6.09, -2.68, 46.59], [-3.24, -4.42, 46.4], [-7.16, -6.07, 46.4], [-0.94, -3.51, 43.92], [-2.35, -6.99, 43.92], [-6.98, -0.11, 43.74], [-7.07, -6.04, 43.73], [-3.33, -4.45, 43.72], [-3.3, -4.44, 41.67], [-7.1, -6.05, 41.68], [-3.33, -4.45, 39.62], [-7.07, -6.05, 39.62], [-6.98, -0.11, 39.62], [-2.35, -6.99, 39.43], [-0.94, -3.51, 39.43], [-7.15, -6.07, 36.95], [-3.25, -4.43, 36.95], [-4.32, -7.82, 36.77], [-0.84, -3.49, 36.79], [-2.45, -7.02, 36.78], [-2.43, -7.02, 34.72], [-0.83, -3.51, 34.74], [-2.48, -6.99, 32.69], [-0.82, -3.51, 32.7], [-4.34, -7.8, 32.61], [-3.21, -4.38, 32.55], [-7.24, -6.11, 32.24]], "largest_force_eV_per_A": 0.02}, "run_times": ["structure search with the learned potential PET-MAD and D3 (258 atoms): 516 s on 16 vCPUs (AMD EPYC).", "r²SCAN+rVV10 potentials and edges of a bulk crystal in our DFT code, 2 runs (3 to 12 atoms): 4 to 13 s each on 16 vCPUs (AMD EPYC).", "HSE06 band edges of a bulk crystal in our DFT code, 2 runs (3 to 12 atoms): 6 to 20 s each on 16 vCPUs (AMD EPYC, Intel Xeon).", "r²SCAN+rVV10 relaxation of a slab in our DFT code, 3 runs (108 to 258 atoms): 44 to 2,290 s each on 16 vCPUs (AMD EPYC, Intel Xeon).", "r²SCAN+rVV10 single point of a slab in our DFT code (258 atoms): 498 s on 60 vCPUs (Intel Xeon).", "r²SCAN+rVV10 single point of a slab in our DFT code, 2 runs (108 to 150 atoms): 77 to 292 s each on 16 vCPUs (AMD EPYC, Intel Xeon)."]}